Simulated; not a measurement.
{"material": "R-3m Ba₃As₂O₈(0001) on Fdd2 PtF₄(100)", "family": "junctions of semiconductors and insulators", "design": {"substrate": "PtF4", "film": "Ba3As2O8", "fit": 1}, "method": "One abrupt interface between two stoichiometric slabs in vacuum, at 0 K, with the film strained to the substrate. Indices are on the axes of each space group's standard setting. Each crystal was relaxed beforehand in r²SCAN+rVV10 in VASP. The learned potential PET-MAD ranked its faces and endings, and with D3 chose the arrangement, and but for magnetic metals and some other magnets set the film's thinning and inner displacements and each slab's far face, which DFT holds as they are. r²SCAN+rVV10 in our DFT code (PAW, 480 eV, dipole correction) relaxed up to 6 Å on each side of the interface, and the same atoms of each slab alone, for up to three pairs of endings. The values are those of the pair with the highest work of separation less the cost of its two cuts, which is the potential's less what the bare slabs gain in DFT. Band edges are those of the unstrained bulk crystals in HSE06, plus any spin–orbit shift from r²SCAN in VASP, lined up by the atoms' potentials in each slab's middle, and followed to the interface along any field there.", "check_against_measurements": {"summary": "The valence offsets were compared with published measurements on 103 pairs, whatever face was measured, and the conduction offsets on 40, many of them derived from measured gaps. They were 0.91 and 0.93 eV off (root mean square). Half of the valence offsets were within 0.38 eV, but 19 missed by over 1 eV, and the worst by 3.9 eV. Sorted afterwards, those with a face that is said to be made neutral by a partly filled plane, or with a warning of a field, did no better than predicting no change, and those with a gap of over 6 eV were about 1.2 eV off. The work and the dipole are unchecked. About a fifth of the library was added after this comparison: most of its magnets, ordered alloys and semimetals, every crystal of over 24 atoms, and those with Pr, Nd or a noble gas.", "properties": {"valence offset": {"bar": "missed, with a mean error in a change of 0.92 eV, against a bar of 0.35 and 1.76 for predicting no change", "least_change_taken_as_resolved": "0.95 eV"}, "conduction offset": {"bar": "missed, with a mean error in a change of 0.70 eV, against a bar of 0.35 and 1.42 for predicting no change", "least_change_taken_as_resolved": "0.95 eV"}}}, "known_limit": "Our DFT code often warns that a k-mesh, which is shifted off Γ, lacks the crystal's symmetry. For 107 bulk crystals with that warning, the HSE06 gaps were within 0.1 eV of VASP's. Its effect on the slabs is untested.", "warnings": ["Nothing tests how far the two crystals would react in time, or whether this interface could be grown. Other faces, endings or oxygen contents can give very different values."], "caution": "Some of these results are doubtful; see the notes after them.", "substrate": {"formula": "PtF4", "space_group": "Fdd2", "lattice_lengths_A": [9.236, 9.595, 5.534], "face": "(100)", "cells_in_the_ending": 1, "outer_planes_before_relaxing": "F₂, Pt at 1.2 Å, F₄ at 2.3 Å (the cut goes through a plane of F₄, and leaves it partly filled, with F₂)", "on_the_relaxed_bare_face": "each element's outermost atom lies at a depth of 0.0 Å for F and 1.4 Å for Pt", "hse06_gap_eV": 3.3, "r2scan_rvv10_gap_without_spin_orbit_coupling_eV": 1.82, "spin_orbit_coupling_included": true, "bare_ionisation_energy_eV": 11.73, "bare_electron_affinity_eV": 8.43}, "film": {"formula": "Ba3As2O8", "space_group": "R-3m", "lattice_lengths_A": [5.752, 5.752, 21.204], "face": "(0001)", "cells_in_the_ending": 1, "outer_planes_before_relaxing": "Ba, O₃ at 0.6 Å, As at 1.1 Å, BaO₂ at 2.7 Å", "on_the_relaxed_bare_face": "each element's outermost atom lies at a depth of 0.0 Å for Ba, 0.5 Å for O and 1.1 Å for As", "note": "The lattice lengths are the unstrained crystal's, and the bare levels the strained film's.", "hse06_gap_eV": 6.27, "r2scan_rvv10_gap_without_spin_orbit_coupling_eV": 5.1, "spin_orbit_coupling_included": true, "bare_ionisation_energy_eV": 5.48, "bare_electron_affinity_eV": -0.79}, "fit": "1 cell of Ba₃As₂O₈(0001) on 1 of PtF₄(100), with [2-1-10] along [001], in 26.5 Å² and 79 atoms; the film is strained by −3.7% and −3.8% in the plane and +2.9% along its normal", "values": {"valence_offset_eV": 1.26, "conduction_offset_eV": 4.22, "work_of_separation_J_per_m2": 0.85, "shortest_distance_across_A": 2.77, "interface_dipole_eV": -5.0, "alignment": "staggered (type II), with the lower conduction edge in PtF₄ and the higher valence edge in Ba₃As₂O₈"}, "standard_errors": {}, "definitions": {"valence_offset_eV": "The film's valence edge less the substrate's.", "conduction_offset_eV": "The film's conduction edge less the substrate's.", "work_of_separation_J_per_m2": "The energy to part the interface into two relaxed slabs, with the film still strained.", "shortest_distance_across_A": "The shortest distance between an atom of the substrate and one of the film.", "interface_dipole_eV": "How far joining raises the film's levels against the substrate's, from where a common vacuum level puts them."}, "search": ["the learned potential PET-MAD, with D3's dispersion, relaxed 32 placings, and has a work of separation of 1.17 J/m² for this one", "PtF₄ ends, before relaxing and in one cell of its face, in F₂, Pt at 1.2 Å, F₄ at 2.3 Å (the cut goes through a plane of F₄, and leaves it partly filled, with F₂)", "Ba₃As₂O₈ ends, before relaxing and in one cell of its face, in Ba, O₃ at 0.6 Å, As at 1.1 Å, BaO₂ at 2.7 Å"], "other_endings": [], "bonding": "shortest distance across 2.77 Å (Ba–F, the film's atom first); contacts within 1.17 times their covalent radii and 0.7 Å of both atoms' shortest: Ba–F 11.3 per nm² at 2.77–2.86 Å", "structure": {"cell_A": [[5.534, 0.0, 0.0], [2.767, 4.798, 0.0], [0.0, 0.0, 56.0]], "symbols": "F F Pt F F F F Pt F F F F Pt F F F F Pt F F F F Pt F F F F Pt F F F F Pt F F F F Pt F F Ba O O O As O Ba O As O O O Ba Ba O O O As O Ba O As O O O Ba Ba O O O As O Ba O As O O O Ba", "substrate_atoms": 40, "positions_from_the_learned_potential_A": [[3.14, 0.11, 7.61], [1.68, 2.53, 7.89], [6.71, 3.96, 8.99], [5.57, 0.1, 8.69], [3.32, 0.69, 10.16], [2.09, 2.95, 10.45], [4.89, 3.02, 9.37], [3.94, 2.36, 11.01], [5.55, 1.65, 11.68], [2.77, 1.69, 12.53], [4.18, 4.07, 12.08], [6.86, 4.08, 12.45], [2.74, 0.0, 13.54], [4.01, 0.8, 14.68], [1.26, 0.81, 14.68], [5.41, 3.21, 14.71], [2.63, 3.2, 14.71], [6.89, 2.4, 15.85], [2.63, 1.6, 16.99], [5.41, 1.59, 16.99], [6.8, 3.98, 17.02], [4.01, 4.0, 17.02], [5.5, 0.0, 18.16], [1.25, 0.8, 19.3], [4.03, 0.81, 19.3], [2.65, 3.21, 19.33], [5.4, 3.2, 19.33], [4.12, 2.4, 20.47], [5.43, 1.64, 21.57], [2.78, 1.6, 21.81], [4.13, 4.04, 21.57], [6.95, 3.96, 22.29], [5.38, 4.77, 22.96], [3.65, 0.7, 24.51], [0.85, 0.78, 23.55], [4.84, 3.2, 24.07], [1.45, 2.4, 25.74], [5.41, 1.56, 25.09], [3.04, 4.78, 26.08], [4.41, 2.29, 26.53], [2.49, 0.02, 48.39], [6.61, 2.41, 47.9], [5.26, 0.05, 47.89], [3.89, 2.4, 47.89], [5.26, 1.62, 47.27], [2.49, 0.03, 45.84], [2.49, 3.22, 45.75], [5.26, 1.63, 45.57], [2.49, 0.02, 44.15], [3.84, 4.14, 43.54], [2.6, 1.59, 43.54], [6.55, 3.94, 43.54], [5.25, 1.62, 42.94], [2.48, 3.22, 41.25], [3.89, 0.71, 40.65], [5.14, 3.26, 40.65], [1.19, 0.9, 40.65], [2.49, 0.02, 40.02], [2.49, 3.22, 38.58], [5.25, 1.62, 38.46], [2.49, 0.02, 38.33], [2.49, 3.22, 36.89], [6.61, 2.54, 36.26], [8.13, 4.79, 36.26], [3.78, 2.34, 36.26], [2.48, 0.02, 35.66], [5.25, 1.62, 33.97], [3.84, 4.0, 33.46], [2.48, 1.66, 33.46], [6.66, 4.01, 33.44], [2.49, 3.22, 32.81], [5.27, 1.58, 31.43], [2.47, 0.04, 31.19], [2.5, 3.2, 31.14], [5.25, 1.62, 29.73], [3.89, 0.83, 29.13], [5.24, 3.2, 29.17], [1.07, 0.86, 29.09], [2.48, 3.21, 28.29]], "relaxed_positions_A": [[3.14, 0.11, 7.61], [1.68, 2.53, 7.89], [6.71, 3.96, 8.99], [5.57, 0.1, 8.69], [3.32, 0.69, 10.16], [2.09, 2.95, 10.45], [4.89, 3.02, 9.37], [3.94, 2.36, 11.01], [5.55, 1.65, 11.68], [2.77, 1.69, 12.53], [4.18, 4.07, 12.08], [6.86, 4.08, 12.45], [2.74, 0.0, 13.54], [4.01, 0.8, 14.68], [1.26, 0.81, 14.68], [5.41, 3.21, 14.71], [2.63, 3.2, 14.71], [6.89, 2.4, 15.85], [2.63, 1.6, 16.99], [5.41, 1.59, 16.99], [6.8, 3.98, 17.02], [4.01, 4.0, 17.02], [5.5, 0.0, 18.16], [1.25, 0.8, 19.3], [4.03, 0.81, 19.3], [2.65, 3.21, 19.33], [5.4, 3.2, 19.33], [4.12, 2.4, 20.47], [5.42, 1.64, 21.57], [2.78, 1.6, 21.76], [4.11, 4.02, 21.57], [6.93, 3.94, 22.3], [5.38, 4.77, 22.96], [3.67, 0.71, 24.53], [0.89, 0.83, 23.55], [4.82, 3.21, 24.1], [1.45, 2.44, 25.73], [5.42, 1.57, 25.1], [3.08, 4.8, 26.07], [4.41, 2.27, 26.54], [2.49, 0.03, 48.43], [6.61, 2.41, 47.95], [5.26, 0.06, 47.94], [3.9, 2.41, 47.94], [5.26, 1.63, 47.32], [2.49, 0.03, 45.89], [2.49, 3.23, 45.8], [5.26, 1.63, 45.62], [2.49, 0.03, 44.19], [3.85, 4.14, 43.59], [2.6, 1.59, 43.59], [6.55, 3.94, 43.59], [5.25, 1.63, 42.99], [2.49, 3.22, 41.3], [3.9, 0.71, 40.7], [5.14, 3.26, 40.7], [1.19, 0.91, 40.7], [2.49, 0.03, 40.07], [2.49, 3.23, 38.63], [5.25, 1.63, 38.51], [2.49, 0.03, 38.38], [2.49, 3.23, 36.94], [6.61, 2.54, 36.31], [8.13, 4.79, 36.31], [3.79, 2.35, 36.31], [2.49, 0.03, 35.71], [5.25, 1.63, 34.02], [3.85, 4.01, 33.43], [2.48, 1.66, 33.43], [6.66, 4.02, 33.41], [2.49, 3.22, 32.81], [5.28, 1.58, 31.4], [2.48, 0.05, 31.21], [2.5, 3.2, 31.12], [5.26, 1.62, 29.7], [3.9, 0.83, 29.1], [5.25, 3.2, 29.13], [1.08, 0.86, 29.06], [2.49, 3.22, 28.29]], "largest_force_eV_per_A": 0.036}, "notes_on_the_results": {"warnings": ["The slab of PtF₄ carries a field, by which its levels are put 0.17 eV higher at the interface than in its middle. The values are less sure for that.", "Alone, the slab of PtF₄ has states deep in its gap, as a face that isn't fully reconstructed does. Its bare levels, the dipole and the work may therefore be far from a real surface's, and so may the line-up where the crystals hardly bond.", "In the slab of Ba₃As₂O₈, the elements' potentials have shifted from the bulk's by amounts that differ by 0.27 eV, and their mean places its edges.", "The joined cell has next to no gap in r²SCAN, so the offsets depend on how the states there are filled.", "The joined cell has rearranged, moving an atom of F in PtF₄ by 3.0 Å, and another search could end elsewhere.", "Alone, the slab of PtF₄ has rearranged, moving an atom of F by 2.2 Å, much as in the joined cell. Its bare levels are that slab's, and the work is measured against it."]}, "run_times": ["structure search with the learned potential PET-MAD and D3 (79 atoms): 286 s on 16 vCPUs (AMD EPYC).", "r²SCAN+rVV10 potentials and edges of a bulk crystal in our DFT code, 2 runs (10 to 13 atoms): 8 to 12 s each on 16 vCPUs (AMD EPYC).", "HSE06 band edges of a bulk crystal in our DFT code, 2 runs (10 to 13 atoms): 15 to 19 s each on 16 vCPUs (AMD EPYC).", "r²SCAN+rVV10 relaxation of a slab in our DFT code, 3 runs (39 to 79 atoms): 71 to 283 s each on 16 vCPUs (Intel Xeon).", "r²SCAN+rVV10 single point of a slab in our DFT code, 3 runs (39 to 79 atoms): 60 to 485 s each on 16 vCPUs (Intel Xeon)."]}